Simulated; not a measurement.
{"formula": "Nb6O", "space_group": "C2/m", "property": "Bader charges", "method": {"name": "r²SCAN, with Bader's analysis of the density", "program": "our DFT code", "known_error": "In our tests on over 100 crystals, our DFT code's and VASP's mean charges of an element differed by 0.01 e in the median, and by about 0.3 e at most, in perchlorates, where our DFT code's match a calculation with all the electrons."}, "notes": ["A Bader charge is not an oxidation state: in a salt it's usually smaller, and in an alloy it also counts how the atoms share the space.", "Our own script averages the atoms' charges, and gives any maximum of the density on a bond between two like atoms of a non-metal or metalloid to those atoms.", "Electrons between the atoms, as in an electride, count as an atom's unless the density has a maximum there."], "values": {"mean_charges_e": {"Nb": 0.23, "O": -1.39}, "mean_basin_volumes_Å3": {"Nb": 17.7, "O": 8.9}}, "structure": {"cell": {"a": 4.896, "b": 9.68, "c": 4.883, "beta": 96.1}, "sites": [["Nb", "4i", 0.2865, 0, 0.7164], ["Nb", "8j", 0.2416, 0.1653, 0.2432], ["O", "2a", 0, 0, 0]], "relaxed_in": "r²SCAN", "starting_structure": "a guess, made by putting other elements into another crystal's structure, and relaxing or resizing it with learned potentials"}, "ground_state": {"method": "r²SCAN", "program": "our DFT code", "energy_above_hull_meV_per_atom": 12, "magnetic_order": "none"}, "run_times": {"this_property": ["Our DFT code, r²SCAN single point with Bader charges (7 atoms, 750 k-points): 32 s on 4 vCPUs (AMD EPYC)."]}}